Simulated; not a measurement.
{"material": "P4mm PbTiO₃(100) on F-43m InSb(110)", "family": "junctions of semiconductors and insulators", "design": {"substrate": "InSb", "film": "PbTiO3", "fit": 1}, "method": "One abrupt interface between two stoichiometric slabs in vacuum, at 0 K, with the film strained to the substrate. Indices are on the axes of each space group's standard setting. Each crystal was relaxed beforehand in r²SCAN+rVV10 in VASP. The learned potential PET-MAD ranked its faces and endings, and with D3 chose the arrangement, and but for magnetic metals and some other magnets set the film's thinning and inner displacements and each slab's far face, which DFT holds as they are. r²SCAN+rVV10 in our DFT code (PAW, 480 eV, dipole correction) relaxed up to 6 Å on each side of the interface, and the same atoms of each slab alone, for up to three pairs of endings. The values are those of the pair with the highest work of separation less the cost of its two cuts, which is the potential's less what the bare slabs gain in DFT. Band edges are those of the unstrained bulk crystals in HSE06, plus any spin–orbit shift from r²SCAN in VASP, lined up by the atoms' potentials in each slab's middle, and followed to the interface along any field there.", "check_against_measurements": {"summary": "The valence offsets were compared with published measurements on 103 pairs, whatever face was measured, and the conduction offsets on 40, many of them derived from measured gaps. They were 0.91 and 0.93 eV off (root mean square). Half of the valence offsets were within 0.38 eV, but 19 missed by over 1 eV, and the worst by 3.9 eV. Sorted afterwards, those with a face that is said to be made neutral by a partly filled plane, or with a warning of a field, did no better than predicting no change, and those with a gap of over 6 eV were about 1.2 eV off. The work and the dipole are unchecked. About a fifth of the library was added after this comparison: most of its magnets, ordered alloys and semimetals, every crystal of over 24 atoms, and those with Pr, Nd or a noble gas.", "properties": {"valence offset": {"bar": "missed, with a mean error in a change of 0.92 eV, against a bar of 0.35 and 1.76 for predicting no change", "least_change_taken_as_resolved": "0.95 eV"}, "conduction offset": {"bar": "missed, with a mean error in a change of 0.70 eV, against a bar of 0.35 and 1.42 for predicting no change", "least_change_taken_as_resolved": "0.95 eV"}}}, "known_limit": "Our DFT code often warns that a k-mesh, which is shifted off Γ, lacks the crystal's symmetry. For 107 bulk crystals with that warning, the HSE06 gaps were within 0.1 eV of VASP's. Its effect on the slabs is untested.", "warnings": ["Nothing tests how far the two crystals would react in time, or whether this interface could be grown. Other faces, endings or oxygen contents can give very different values."], "caution": "Some of these results are doubtful; see the notes after them.", "substrate": {"formula": "InSb", "space_group": "F-43m", "lattice_lengths_A": [6.528, 6.528, 6.528], "face": "(110)", "cells_in_the_ending": 1, "outer_planes_before_relaxing": "InSb, InSb at 2.3 Å", "on_the_relaxed_bare_face": "each element's outermost atom lies at a depth of 0.0 Å for Sb and 0.8 Å for In", "hse06_gap_eV": 0.09, "r2scan_rvv10_gap_without_spin_orbit_coupling_eV": 0.09, "spin_orbit_coupling_included": true, "bare_ionisation_energy_eV": 4.59, "bare_electron_affinity_eV": 4.5}, "film": {"formula": "PbTiO3", "space_group": "P4mm", "lattice_lengths_A": [3.895, 3.895, 4.133], "face": "(100)", "cells_in_the_ending": 1, "outer_planes_before_relaxing": "TiO₂, PbO at 1.9 Å", "on_the_relaxed_bare_face": "each element's outermost atom lies at a depth of 0.0 Å for O, 0.2 Å for Ti and 1.9 Å for Pb", "note": "The lattice lengths are the unstrained crystal's, and the bare levels the strained film's.", "hse06_gap_eV": 2.86, "r2scan_rvv10_gap_without_spin_orbit_coupling_eV": 2.0, "spin_orbit_coupling_included": true, "bare_ionisation_energy_eV": 6.31, "bare_electron_affinity_eV": 3.46}, "fit": "6 cells of PbTiO₃(100) on 3 of InSb(110), with [001] along [1-1-2], in 90.4 Å² and 210 atoms; the film is strained by −3.2% and −3.3% in the plane and +2.7% along its normal", "values": {"valence_offset_eV": -1.79, "conduction_offset_eV": 0.98, "work_of_separation_J_per_m2": 0.36, "shortest_distance_across_A": 2.16, "interface_dipole_eV": -0.07, "alignment": "straddling (type I), with the lower conduction edge in InSb and the higher valence edge in InSb"}, "standard_errors": {}, "definitions": {"valence_offset_eV": "The film's valence edge less the substrate's.", "conduction_offset_eV": "The film's conduction edge less the substrate's.", "work_of_separation_J_per_m2": "The energy to part the interface into two relaxed slabs, with the film still strained.", "shortest_distance_across_A": "The shortest distance between an atom of the substrate and one of the film.", "interface_dipole_eV": "How far joining raises the film's levels against the substrate's, from where a common vacuum level puts them."}, "search": ["the learned potential PET-MAD, with D3's dispersion, relaxed 64 placings of 2 pairs of endings, and has a work of separation of 0.34 J/m² for this one", "InSb ends, before relaxing and in one cell of its face, in InSb, InSb at 2.3 Å", "PbTiO₃ ends, before relaxing and in one cell of its face, in TiO₂, PbO at 1.9 Å"], "other_endings": ["in the same DFT with PbTiO₃ ending in PbO, TiO₂ at 1.9 Å, which ranks 0.05 J/m² behind: valence offset −1.43 eV, conduction offset +1.34 eV, dipole −1.06 eV and work of separation 0.31 J/m², with a bare ionisation energy of 4.96 eV for PbTiO₃ and O–In nearest across (its joined cell's furthest atom, of O, moved 0.97 Å; less sure, for the start of a reaction or of mixing)"], "bonding": "shortest distance across 2.16 Å (O–In, the film's atom first); contacts within 1.17 times their covalent radii and 0.7 Å of both atoms' shortest: O–In 1.1 per nm² at 2.16 Å, Ti–Sb 3.3 per nm² at 2.92–3.15 Å", "structure": {"cell_A": [[4.616, 6.528, 0.0], [-9.231, 6.528, 0.0], [0.0, 0.0, 56.0]], "symbols": "In Sb In Sb In Sb In Sb In Sb In Sb In Sb In Sb In Sb In Sb In Sb In Sb In Sb In Sb In Sb In Sb In Sb In Sb In Sb In Sb In Sb In Sb In Sb In Sb In Sb In Sb In Sb In Sb In Sb In Sb Pb O Ti O O Pb O Ti O O Pb O Ti O O Pb O Ti O O Pb O Ti O O Pb O Ti O O Pb O Ti O O Pb O Ti O O Pb O Ti O O Pb O Ti O O Pb O Ti O O Pb O Ti O O Pb O Ti O O Pb O Ti O O Pb O Ti O O Pb O Ti O O Pb O Ti O O Pb O Ti O O Pb O Ti O O Pb O Ti O O Pb O Ti O O Pb O Ti O O Pb O Ti O O Pb O Ti O O Pb O Ti O O Pb O Ti O O Pb O Ti O O Pb O Ti O O Pb O Ti O O Pb O Ti O O", "substrate_atoms": 60, "positions_from_the_learned_potential_A": [[-2.31, 10.26, 7.93], [-4.62, 11.63, 7.11], [-4.61, 6.47, 9.61], [-2.3, 8.11, 9.71], [-2.31, 9.79, 11.98], [-4.62, 11.42, 11.98], [-4.62, 6.53, 14.29], [-2.31, 8.16, 14.29], [-2.31, 9.79, 16.6], [-4.62, 11.42, 16.6], [-4.62, 6.53, 18.91], [-2.31, 8.16, 18.91], [-2.31, 9.79, 21.21], [-4.62, 11.42, 21.21], [-4.62, 6.53, 23.52], [-2.31, 8.16, 23.52], [-2.24, 9.69, 25.88], [-4.58, 11.29, 25.73], [-4.57, 7.01, 27.66], [-2.21, 8.38, 28.37], [2.3, 3.73, 7.93], [0.0, 5.1, 7.11], [-4.61, 13.0, 9.61], [-6.92, 8.11, 9.71], [2.31, 3.26, 11.98], [-0.0, 4.9, 11.98], [0.0, 0.0, 14.29], [-6.92, 8.16, 14.29], [-6.92, 9.79, 16.6], [-0.0, 4.9, 16.6], [0.0, 0.0, 18.91], [-6.92, 8.16, 18.91], [2.31, 3.26, 21.21], [-0.0, 4.9, 21.21], [0.0, 0.0, 23.52], [-6.92, 8.16, 23.52], [2.22, 3.32, 25.8], [-0.07, 4.93, 25.9], [-0.02, 0.34, 27.52], [-6.96, 8.3, 28.14], [-2.31, 3.73, 7.93], [-4.62, 5.1, 7.11], [0.01, 6.47, 9.61], [2.31, 8.11, 9.71], [-2.31, 3.26, 11.98], [-4.62, 4.9, 11.98], [0.0, 6.53, 14.29], [-2.31, 1.63, 14.29], [-2.31, 3.26, 16.6], [-4.62, 4.9, 16.6], [0.0, 6.53, 18.91], [2.31, 8.16, 18.91], [-2.31, 3.26, 21.21], [-4.62, 4.9, 21.21], [0.0, 6.53, 23.52], [-2.31, 1.63, 23.52], [-2.33, 3.24, 25.85], [-4.61, 4.89, 25.82], [-0.05, 6.55, 28.26], [2.26, 8.18, 28.14], [-3.21, 4.18, 48.89], [-1.6, 9.69, 48.88], [-1.44, 9.93, 46.99], [-5.01, 4.84, 46.97], [-0.09, 8.55, 46.95], [-3.32, 4.06, 44.92], [-1.58, 9.71, 44.93], [-1.47, 9.92, 42.95], [-4.99, 4.83, 42.95], [-0.06, 8.59, 42.95], [-3.35, 4.05, 40.95], [-1.57, 9.71, 40.95], [-1.47, 9.92, 38.95], [-4.99, 4.83, 38.95], [-0.06, 8.59, 38.95], [-3.35, 4.05, 36.95], [-1.57, 9.71, 36.95], [-1.47, 9.93, 34.97], [-5.02, 4.84, 35.01], [-0.07, 8.59, 34.95], [-3.39, 3.96, 32.95], [-1.53, 9.77, 32.97], [-1.48, 9.9, 31.04], [-5.08, 4.82, 30.95], [-0.02, 8.59, 30.94], [-0.91, 7.44, 48.89], [-3.91, 6.43, 48.88], [-3.75, 6.66, 46.99], [-2.71, 8.11, 46.97], [-2.4, 5.29, 46.95], [-1.01, 7.32, 44.92], [-3.89, 6.44, 44.93], [-3.78, 6.66, 42.95], [-2.68, 8.09, 42.95], [-2.37, 5.33, 42.95], [-1.04, 7.31, 40.95], [-3.88, 6.45, 40.95], [-3.78, 6.66, 38.95], [-2.68, 8.09, 38.95], [-2.37, 5.33, 38.95], [-1.04, 7.31, 36.95], [-3.88, 6.45, 36.95], [-3.78, 6.64, 35.0], [-2.71, 8.09, 34.92], [-2.38, 5.31, 34.97], [-1.04, 7.31, 32.94], [-3.91, 6.37, 33.0], [-3.76, 6.59, 31.16], [-2.72, 8.06, 31.25], [-2.44, 5.31, 30.85], [-6.29, 6.35, 48.89], [-4.68, 11.87, 48.88], [-4.52, 12.1, 46.99], [-8.09, 7.02, 46.97], [-3.17, 10.73, 46.95], [-6.39, 6.23, 44.92], [-4.66, 11.88, 44.93], [-4.54, 12.1, 42.95], [-8.07, 7.0, 42.95], [-3.14, 10.77, 42.95], [-6.43, 6.22, 40.95], [-4.65, 11.89, 40.95], [-4.54, 12.1, 38.95], [-8.07, 7.0, 38.95], [-3.14, 10.77, 38.95], [-6.43, 6.22, 36.95], [-4.65, 11.89, 36.95], [-4.52, 12.09, 35.01], [-8.11, 7.02, 34.98], [-3.16, 10.76, 34.97], [-6.47, 6.17, 32.77], [-4.69, 11.91, 33.0], [-4.59, 12.05, 31.16], [-8.15, 6.97, 31.07], [-3.17, 10.78, 30.94], [-3.98, 9.62, 48.89], [-6.98, 8.6, 48.88], [-6.83, 8.84, 46.99], [-5.78, 10.28, 46.97], [-5.48, 7.47, 46.95], [-4.09, 9.5, 44.92], [-6.96, 8.62, 44.93], [-6.85, 8.83, 42.95], [-5.76, 10.27, 42.95], [-5.45, 7.51, 42.95], [-4.12, 9.49, 40.95], [-6.95, 8.62, 40.95], [-6.85, 8.83, 38.95], [-5.76, 10.27, 38.95], [-5.45, 7.51, 38.95], [-4.12, 9.49, 36.95], [-6.95, 8.62, 36.95], [-6.84, 8.82, 34.96], [-5.82, 10.29, 34.97], [-5.45, 7.51, 34.98], [-4.1, 9.37, 32.85], [-6.95, 8.64, 32.96], [-6.84, 8.88, 31.01], [-5.8, 10.3, 31.01], [-5.41, 7.52, 30.97], [-0.14, 2.0, 48.89], [1.48, 7.51, 48.88], [1.63, 7.75, 46.99], [-1.94, 2.67, 46.97], [2.98, 6.38, 46.95], [-0.24, 1.88, 44.92], [1.5, 7.53, 44.93], [1.61, 7.74, 42.95], [-1.91, 2.65, 42.95], [3.01, 6.42, 42.95], [-0.27, 1.87, 40.95], [1.51, 7.54, 40.95], [1.61, 7.74, 38.95], [-1.91, 2.65, 38.95], [3.01, 6.42, 38.95], [-0.27, 1.87, 36.95], [1.51, 7.54, 36.95], [1.62, 7.74, 34.97], [-1.96, 2.67, 34.9], [3.0, 6.41, 34.96], [-0.19, 1.8, 32.86], [1.47, 7.47, 32.93], [1.69, 7.82, 31.04], [-1.9, 2.74, 31.22], [2.99, 6.43, 30.91], [2.17, 5.26, 48.89], [-0.83, 4.25, 48.88], [-0.67, 4.49, 46.99], [0.37, 5.93, 46.97], [0.67, 3.11, 46.95], [2.07, 5.14, 44.92], [-0.81, 4.27, 44.93], [-0.7, 4.48, 42.95], [0.39, 5.92, 42.95], [0.71, 3.15, 42.95], [2.03, 5.14, 40.95], [-0.8, 4.27, 40.95], [-0.7, 4.48, 38.95], [0.39, 5.92, 38.95], [0.71, 3.15, 38.95], [2.03, 5.14, 36.95], [-0.8, 4.27, 36.95], [-0.68, 4.49, 34.98], [0.37, 5.93, 35.02], [0.69, 3.16, 34.94], [2.04, 5.08, 32.99], [-0.71, 4.52, 32.92], [-0.75, 4.44, 31.06], [0.17, 5.8, 30.27], [0.7, 3.17, 30.97]], "relaxed_positions_A": [[-2.31, 10.26, 7.93], [-4.62, 11.63, 7.11], [-4.61, 6.47, 9.61], [-2.3, 8.11, 9.71], [-2.31, 9.79, 11.98], [-4.62, 11.42, 11.98], [-4.62, 6.53, 14.29], [-2.31, 8.16, 14.29], [-2.31, 9.79, 16.6], [-4.62, 11.42, 16.6], [-4.62, 6.53, 18.91], [-2.31, 8.16, 18.91], [-2.31, 9.79, 21.21], [-4.62, 11.42, 21.21], [-4.62, 6.53, 23.52], [-2.31, 8.16, 23.52], [-2.25, 9.69, 25.88], [-4.59, 11.29, 25.74], [-4.57, 7.01, 27.68], [-2.21, 8.4, 28.38], [2.3, 3.73, 7.93], [0.0, 5.1, 7.11], [-4.61, 13.0, 9.61], [-6.92, 8.11, 9.71], [2.31, 3.26, 11.98], [0.0, 4.9, 11.98], [0.0, 0.0, 14.29], [-6.92, 8.16, 14.29], [-6.92, 9.79, 16.6], [0.0, 4.9, 16.6], [0.0, 0.0, 18.91], [-6.92, 8.16, 18.91], [2.31, 3.26, 21.21], [0.0, 4.9, 21.21], [0.0, 0.0, 23.52], [-6.92, 8.16, 23.52], [2.21, 3.32, 25.79], [-0.08, 4.94, 25.9], [-0.03, 0.35, 27.53], [-6.97, 8.32, 28.15], [-2.31, 3.73, 7.93], [-4.62, 5.1, 7.11], [0.01, 6.47, 9.61], [2.31, 8.11, 9.71], [-2.31, 3.26, 11.98], [-4.62, 4.9, 11.98], [0.0, 6.53, 14.29], [-2.31, 1.63, 14.29], [-2.31, 3.26, 16.6], [-4.62, 4.9, 16.6], [0.0, 6.53, 18.91], [2.31, 8.16, 18.91], [-2.31, 3.26, 21.21], [-4.62, 4.9, 21.21], [0.0, 6.53, 23.52], [-2.31, 1.63, 23.52], [-2.33, 3.24, 25.83], [-4.61, 4.89, 25.83], [-0.03, 6.59, 28.26], [2.27, 8.24, 28.17], [-3.21, 4.18, 48.9], [-1.59, 9.69, 48.89], [-1.44, 9.93, 47.0], [-5.01, 4.84, 46.99], [-0.09, 8.55, 46.97], [-3.31, 4.06, 44.93], [-1.57, 9.71, 44.95], [-1.46, 9.92, 42.96], [-4.99, 4.83, 42.96], [-0.06, 8.59, 42.96], [-3.35, 4.05, 40.96], [-1.56, 9.71, 40.96], [-1.46, 9.92, 38.96], [-4.99, 4.83, 38.96], [-0.06, 8.59, 38.96], [-3.35, 4.05, 36.96], [-1.56, 9.71, 36.96], [-1.46, 9.93, 34.98], [-5.02, 4.84, 35.02], [-0.06, 8.6, 34.95], [-3.4, 3.95, 32.94], [-1.52, 9.77, 32.96], [-1.47, 9.9, 31.04], [-5.08, 4.83, 30.96], [-0.01, 8.59, 30.93], [-0.9, 7.44, 48.9], [-3.9, 6.43, 48.89], [-3.75, 6.66, 47.0], [-2.7, 8.11, 46.99], [-2.4, 5.29, 46.97], [-1.0, 7.32, 44.93], [-3.88, 6.44, 44.95], [-3.77, 6.66, 42.96], [-2.68, 8.09, 42.96], [-2.37, 5.33, 42.96], [-1.04, 7.31, 40.96], [-3.87, 6.45, 40.96], [-3.77, 6.66, 38.96], [-2.68, 8.09, 38.96], [-2.37, 5.33, 38.96], [-1.04, 7.31, 36.96], [-3.87, 6.45, 36.96], [-3.78, 6.64, 35.01], [-2.7, 8.09, 34.93], [-2.37, 5.32, 34.98], [-1.05, 7.29, 32.95], [-3.91, 6.38, 33.01], [-3.76, 6.59, 31.16], [-2.72, 8.06, 31.25], [-2.43, 5.31, 30.84], [-6.28, 6.35, 48.9], [-4.67, 11.87, 48.89], [-4.52, 12.1, 47.0], [-8.09, 7.02, 46.99], [-3.17, 10.73, 46.97], [-6.39, 6.23, 44.93], [-4.65, 11.88, 44.95], [-4.54, 12.1, 42.96], [-8.06, 7.01, 42.96], [-3.13, 10.77, 42.96], [-6.42, 6.22, 40.96], [-4.64, 11.89, 40.96], [-4.54, 12.1, 38.96], [-8.06, 7.01, 38.96], [-3.13, 10.77, 38.96], [-6.42, 6.22, 36.96], [-4.64, 11.89, 36.96], [-4.52, 12.09, 35.01], [-8.1, 7.02, 34.99], [-3.15, 10.77, 34.97], [-6.47, 6.15, 32.76], [-4.68, 11.93, 32.99], [-4.58, 12.05, 31.16], [-8.15, 6.98, 31.06], [-3.16, 10.78, 30.95], [-3.98, 9.62, 48.9], [-6.98, 8.6, 48.89], [-6.82, 8.84, 47.0], [-5.78, 10.28, 46.99], [-5.47, 7.47, 46.97], [-4.08, 9.5, 44.93], [-6.96, 8.62, 44.95], [-6.85, 8.83, 42.96], [-5.76, 10.27, 42.96], [-5.44, 7.51, 42.96], [-4.11, 9.49, 40.96], [-6.95, 8.63, 40.96], [-6.85, 8.83, 38.96], [-5.76, 10.27, 38.96], [-5.44, 7.51, 38.96], [-4.11, 9.49, 36.96], [-6.95, 8.63, 36.96], [-6.83, 8.82, 34.96], [-5.82, 10.3, 34.98], [-5.44, 7.52, 34.99], [-4.12, 9.36, 32.83], [-6.94, 8.63, 32.97], [-6.84, 8.86, 31.01], [-5.79, 10.29, 31.03], [-5.41, 7.52, 30.96], [-0.13, 2.0, 48.9], [1.48, 7.52, 48.89], [1.64, 7.75, 47.0], [-1.93, 2.67, 46.99], [2.99, 6.38, 46.97], [-0.24, 1.88, 44.93], [1.5, 7.53, 44.95], [1.61, 7.74, 42.96], [-1.91, 2.65, 42.96], [3.02, 6.42, 42.96], [-0.27, 1.87, 40.96], [1.51, 7.54, 40.96], [1.61, 7.74, 38.96], [-1.91, 2.65, 38.96], [3.02, 6.42, 38.96], [-0.27, 1.87, 36.96], [1.51, 7.54, 36.96], [1.63, 7.74, 34.98], [-1.95, 2.68, 34.9], [3.0, 6.42, 34.97], [-0.19, 1.79, 32.86], [1.47, 7.46, 32.94], [1.69, 7.82, 31.06], [-1.9, 2.73, 31.25], [2.98, 6.43, 30.9], [2.18, 5.26, 48.9], [-0.83, 4.25, 48.89], [-0.67, 4.49, 47.0], [0.38, 5.93, 46.99], [0.68, 3.12, 46.97], [2.07, 5.14, 44.93], [-0.81, 4.27, 44.95], [-0.69, 4.48, 42.96], [0.4, 5.92, 42.96], [0.71, 3.15, 42.96], [2.04, 5.14, 40.96], [-0.79, 4.27, 40.96], [-0.69, 4.48, 38.96], [0.4, 5.92, 38.96], [0.71, 3.15, 38.96], [2.04, 5.14, 36.96], [-0.79, 4.27, 36.96], [-0.68, 4.49, 34.99], [0.37, 5.94, 35.03], [0.69, 3.17, 34.94], [2.04, 5.05, 32.97], [-0.69, 4.54, 32.9], [-0.74, 4.45, 31.06], [0.18, 5.81, 30.26], [0.71, 3.18, 30.98]], "largest_force_eV_per_A": 0.031}, "notes_on_the_results": {"warnings": ["r²SCAN inverts InSb's bands, at least with spin–orbit coupling, so its shifts are those of its p and s levels at Γ, which were told apart once beforehand. Its edges are less sure for that.", "The slab of PbTiO₃ carries a field, by which its levels are put 0.13 eV higher at the interface than in its middle. The values are less sure for that."]}, "run_times": ["structure search with the learned potential PET-MAD and D3 (210 atoms): 733 s on 16 vCPUs (Intel Xeon).", "r²SCAN+rVV10 potentials and edges of a bulk crystal in our DFT code, 2 runs (2 to 5 atoms): 4 to 5 s each on 16 vCPUs (AMD EPYC).", "HSE06 band edges of a bulk crystal in our DFT code, 2 runs (2 to 5 atoms): 6 to 10 s each on 16 vCPUs (AMD EPYC).", "r²SCAN+rVV10 relaxation of a slab in our DFT code, 5 runs (60 to 210 atoms): 100 to 973 s each on 16 vCPUs (Intel Xeon).", "r²SCAN+rVV10 single point of a slab in our DFT code, 5 runs (60 to 210 atoms): 59 to 575 s each on 16 vCPUs (Intel Xeon)."]}